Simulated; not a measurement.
{"reaction": "Ir(C2H4)(acac) + HI → IrH(C2H4)(acac)I", "what": "Oxidative addition in the gas: the metal inserts into the I–H bond of HI.", "abbreviations": {"acac": "acetylacetonate, C5H7O2"}, "about": "One reaction of two uncharged molecules in the gas. The first is a precursor for atomic layer or chemical vapour deposition, a fragment of one or the product of its earlier exchanges, and the other a co-reactant, etchant, by-product or radical that it may meet. Such reactions run where doses overlap, and are only analogues of those on a surface. The reaction was listed by rule, so the same pair may react faster in another way, and its molecules may never have been made. Each is taken as a monomer, though some, such as BH3 and many of Al's, dimerise. Formulas show which atoms are joined, and no multiple bonds.", "method": {"program": "PySCF 2.15.1, in Gaussian basis sets with density fitting. Elements beyond Kr have scalar-relativistic core potentials, and lighter ones no relativity.", "search": "The learned potential OrbMol-v2 searched each molecule's shapes, conformers and spins. It sought the path from random guesses with the bonds half made, and by drawing the free molecules together, and followed each saddle down on both sides. Isomers of one complex are taken to interconvert freely.", "structures": "The lowest few forms of each molecule and the lowest path's saddles were relaxed in ωB97X-D3(BJ), in def2-TZVP with def2-SVP on C and H. So were that path's intermediates, and the reactants' complex and the deepest one where the potential binds them by over 34 kJ/mol, in one whole spin. That functional also gave the harmonic vibrations (by finite differences), the dipoles, the Mayer bond orders and the Hirshfeld charges, whose free atoms are spherical, spin-restricted Hartree–Fock ones.", "energies": "Single points on those structures in def2-TZVPD, with no counterpoise correction. ωB97M-V is the main method, and each molecule has the spin that is lowest in it. Open shells are unrestricted, and so is a singlet saddle, pair's complex or molecule with a partly filled d shell, where ωB97X-D3(BJ) finds that lower. Those states were tested for stability only in that functional, from which the others start. The d⁰ molecules of Cr, Ru and Os were tested too, unless a doubt says otherwise, but are taken as open shells only where all four functionals prefer that by 8 kJ/mol or more, since exact exchange favours it. Other singlet molecules are restricted and untested. r²SCAN has no exact exchange, and usually puts barriers too low. Spin–orbit coupling is left out, but for the levels of free O, OH and halogen atoms, which are from separate first-order PBE0 runs in our DFT code.", "thermal_terms": "Ideal gases at 1 bar, of rigid rotors with unscaled harmonic vibrations, each in one conformer. The entropy of modes under about 100 cm⁻¹ is damped by Grimme's formula. All the methods share these terms.", "rates": "Transition-state theory from the free reactants over each saddle, with Eckart's tunnelling. That is in series with their meeting, as hard spheres 5 Å across, and with the products' parting, by detailed balance with such a meeting (or for a single product, with its falling apart at kT/h). They're forward rates, in the limit of high pressure, with any complex in a steady state. An error of 10 kJ/mol changes one eightfold at 300 °C. The shared entropies' error can be tenfold too, and isn't in the spread."}, "known_errors": ["Against measurements on small molecules, ωB97M-V missed three of our five marks. Its reaction enthalpies are off by 7 kJ/mol on average (8%) in 27 cases with no transition metal, which passed, and by 20 (24%) in 14 with one, which missed. Its 16 rates of abstraction are off threefold on average, which passed. Its 12 other rates are off twentyfold, and their changes between like cases by 106%, which missed. The worst are its only two of transition metals: Ti(NMe2)4 with NH3 is ten million times too slow, for no known reason, and Fe(CO)4 with H2, which changes spin, 20,000 times too fast. Its 20 activation energies are off by 7 kJ/mol (42%), which missed. In that order CCSD(T), which lacks that Ti case, is off by 6%, 16%, elevenfold, eightfold and 21%. Four more cases have no calculated rate. Nearly all the rates are of silanes and germanes, and none is of Mo, W, Ru, Rh or Ir, nor of an exchange between centres, a silylation, an addition to an oxo or a transfer of O.", "In 47 random cases with a rate, most of them small, a separate search from other random starts gave one over ten times higher in 1 (2%), by 300,000 times, and over ten times lower in 2.", "DFT refines only the potential's lowest saddle for a stage, unless that fails. "], "molecules": {"Ir(C2H4)(acac)": {"spin": "singlet", "charges_e": ["Ir +0.18"], "dipole_D": 2.6, "symmetry_number": 1}, "HI": {"spin": "singlet", "reacting_bonds": ["I–H 1.61 Å, order 0.99"], "charges_e": ["I -0.06"], "dipole_D": 0.51, "symmetry_number": 1}, "IrH(C2H4)(acac)I": {"spin": "singlet", "reacting_bonds": ["Ir–I 2.58 Å, order 0.90", "Ir–H 1.52 Å, order 0.95"], "charges_e": ["Ir +0.25"], "dipole_D": 6.45, "symmetry_number": 1}}, "the_parted_bond_in_the_product": "I–H 2.97 Å, order 0.04", "reaction_enthalpy_at_298_K_kJ_mol": {"ωB97M-V": -224.2, "PW6B95-D3(BJ)": -221.4, "PBE0-D3(BJ)": -231.5, "r²SCAN-D4": -238.8, "range": "17.4 kJ/mol, 8% of their mean size", "signs": "agree"}, "of_which_zero_point_kJ_mol": 13.5, "reaction_entropy_at_298_K_J_mol_K": -152.0, "ωB97M-V_reaction_free_energy_at_1_bar_kJ_mol": {"100 °C": -167.2, "200 °C": -151.7, "300 °C": -136.2, "400 °C": -120.8}, "paths": [{"whole_spin": "singlet", "tries": 88, "path": "The lowest found. A lower one may exist.", "stages": [{"no_barrier": "On the potential the free reactants can fall together into the product with no barrier. ωB97X-D3(BJ) single points at 27 places on that approach, from +4 to -260 kJ/mol over those molecules in their lowest spins, show none over 4 kJ/mol, though one between two of them wouldn't show, and that functional and basis tend to bind more than ωB97M-V does."}], "lowest_complexes_found": [{"what": "the reactants' complex", "enthalpy_over_the_free_reactants_at_298_K_kJ_mol": {"ωB97M-V": -110.5, "PW6B95-D3(BJ)": -112.0, "PBE0-D3(BJ)": -118.3, "r²SCAN-D4": -117.2, "range": "7.8 kJ/mol, 7% of their mean size", "signs": "agree"}, "entropy_at_298_K_J_mol_K": -143.5, "parting": ["I–H 1.62 Å, order 0.93"], "forming": ["Ir–I 2.54 Å, order 0.73", "Ir–H 3.33 Å, order 0.03"], "charge_on_the_first_reactants_atoms_e": -0.24}]}], "rates": {"no_saddle": "The methods enter only by the reaction's free energy, so their agreement says nothing of the rate's error.", "°C": [100, 200, 300, 400], "log10_rate_constant_cm3_per_molecule_and_s": {"hard spheres": [-9.6, -9.6, -9.5, -9.5]}, "ωB97M-V_log10_chance_per_collision": [0.0, 0.0, 0.0, 0.0], "ωB97M-V_limited_at_300_°C_by": "the reactants' meeting, so this is only a ceiling, and the need to line up can make the real rate far lower"}, "doubts": ["A single product has to lose its energy in collisions, so at a reactor's low pressure the rate can be far lower, or the product may fall apart in another way."], "run_times": ["search over shapes, conformers and spins, with the learned potential OrbMol-v2, 3 runs (2 to 23 atoms): 7 to 178 s each on 4 vCPUs (AMD EPYC, Intel Xeon).", "ωB97X-D3(BJ) relaxations and vibrations, and single points in four functionals, in PySCF (21 atoms): 8,063 s on 8 vCPUs (AMD EPYC).", "ωB97X-D3(BJ) relaxations and vibrations, and single points in four functionals, in PySCF (2 atoms): 11 s on 4 vCPUs (AMD EPYC).", "ωB97X-D3(BJ) relaxations and vibrations, and single points in four functionals, in PySCF (23 atoms): 2,185 s on 16 vCPUs (AMD EPYC).", "search for a reaction's path, with the learned potential OrbMol-v2 (23 atoms): 672 s on 16 vCPUs (AMD EPYC).", "ωB97X-D3(BJ) single points along a path, in PySCF (23 atoms): 2,189 s on 16 vCPUs (Intel Xeon).", "ωB97X-D3(BJ) relaxation of a complex, its vibrations, and single points in four functionals, in PySCF (23 atoms): 2,153 s on 16 vCPUs (AMD EPYC)."]}